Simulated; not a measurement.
{"formula": "Ba4RhSbO8", "space_group": "Cmmm", "property": "effective masses", "method": {"name": "r²SCAN without spin–orbit coupling or phonons, as the bare bands' conductivity masses, averaged over each edge's carriers at 300 K", "program": "The DFT code and BoltzTraP2 26.3.1"}, "notes": ["A carrier's mass is the harmonic mean over directions.", "The distance to the next band is the least at one k-point, among the states within 0.1 eV of the edge.", "Values are capped at 50 mₑ. A heavier mass is only rough, and the interpolation's noise can make it far too light.", "Coordinates of k are in the reciprocal axes of the conventional cell."], "caution": "Some of these results are doubtful; see the notes after them.", "values": {"electron_mass_mₑ": 0.87, "electron_masses_by_direction_mₑ": {"along c": 0.56, "along a": 0.61, "along b": "over 50"}, "electron_density_of_states_mass_mₑ": 2.3, "effective_density_of_conduction_states_at_300_K_per_cm3": 8.7e+19, "conduction_bottom_at": "near k = (0.49, 0.01, 0.5)", "distance_to_the_next_conduction_band_eV": 2.12, "hole_mass_mₑ": 3.2, "hole_masses_by_direction_mₑ": {"along a": 2.5, "along c": 3.4, "along b": 4.0}, "hole_density_of_states_mass_mₑ": 4.5, "effective_density_of_valence_states_at_300_K_per_cm3": 2.4e+20, "valence_top_at": "zone-boundary point k = (0, 1, 0)", "distance_to_the_next_valence_band_eV": 0.0}, "structure": {"cell": {"a": 5.76, "b": 13.321, "c": 5.76}, "sites": [["Ba", "4i", 0, 0.3535, 0], ["Ba", "4j", 0, 0.144, 0.5], ["Rh", "2a", 0, 0, 0], ["Sb", "2c", 0.5, 0, 0.5], ["O", "4i", 0, 0.158, 0], ["O", "4j", 0, 0.3509, 0.5], ["O", "8o", 0.2535, 0, 0.2576]], "relaxed_in": "r²SCAN", "starting_structure": "a guess, made by putting other elements into another crystal's structure, and relaxing or resizing it with learned potentials"}, "ground_state": {"method": "r²SCAN", "program": "dft", "energy_above_hull_meV_per_atom": 0, "magnetic_order": "none"}, "notes_on_the_results": {"notes": ["Electrons, whose edge lies at a point near k = (0.49, 0.01, 0.5): 0.56 mₑ along c, 0.61 along a and 89 along b, with a harmonic mean of 0.87. Their density-of-states mass, with all bands and valleys, is 2.29 mₑ. At the edge's own wavevector, the next band lies 2.29 eV higher. Among the states within 0.1 eV of the edge, that vertical distance falls to about 2.12 eV.", "Two bands meet at the valence top.", "The gap of these bands, 0.51 eV, is well under HSE06's with spin–orbit coupling, 1.84, but HSE06 can overstate the gaps of such compounds, so either may be the nearer.", "The remaining notes are on the crystal's structure and ground state.", "In our tests on compounds of Rh, Ir, Pd, Pt or Au with oxygen or a halogen, so narrow a gap in r²SCAN was typically 45 to 65% narrower than HSE06's, which may itself be too wide."], "on_the_method": {"known_error": "We have no test on bands as narrow as its holes', whose masses depend strongly on the functional, and whose real carriers often hop as small polarons."}}, "run_times": {"this_property": ["r²SCAN single point with band energies, 5 runs (14 atoms, 120 k-points): from 9 s (bands at 58 k-points) to 17 s (bands at 320 k-points) on 16 vCPUs (AMD EPYC), summing to 64 s.", "r²SCAN single point with band energies (14 atoms, 120 k-points, bands at 1 k-point): 15 s on 4 vCPUs (AMD EPYC).", "BoltzTraP2, band interpolation and Boltzmann transport (14 atoms, 4 bands, 497 irreducible k-points): 5 s on 4 vCPUs (AMD EPYC).", "Together these used 18 vCPU-minutes."]}}